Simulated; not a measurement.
{"series": "Substitutional Ar at the 1/2⟨111⟩ edge dislocation in bcc elements", "what_changes": "the host", "about": "These values are gathered from the members' own records, and the series may have further members that aren't given here. A pair of members is compared in the methods that have both. The methods disagree on it if two put it in opposite orders, each by more than any stated margin, and it's otherwise too close to tell if one is within that margin. Signs are counted likewise. A percentage is null where the mean size is within the margin. Agreement between methods doesn't show that they're right.", "quantities": [{"quantity": "the binding energy at the best place found, in eV (positive for attraction)", "methods_and_checks": ["Plane-wave PAW DFT, on periodic arrays of dislocations 1 to 4 nm apart. PBEsol relaxed the structures, or RPBE those of Fe, Co and Ni, and the other methods are single points. This kind of calculation narrowly missed its check against measurements. r²SCAN gave 9 of 13 bindings within a factor of 1.5 (median error 18%), while H in Al, N in Fe, O in Ta and Ag in Al were 36 to 70% too weak. Differences between like cases had 13 of 16 signs right, but a median error of 53%, where 50% was allowed. That covers only the hosts Al, Fe, Ni, Cu, Ag, Ta and W."], "members": [{"member": "Nb", "PBEsol": 1.02, "r²SCAN": 1.12, "RPBE": 1.2}, {"member": "Mo", "PBEsol": 2.01, "r²SCAN": 2.44, "RPBE": 2.21}, {"member": "Ta", "PBEsol": 1.13, "r²SCAN": 1.17, "RPBE": 1.24}, {"member": "W", "PBEsol": 2.61, "r²SCAN": 3.3, "RPBE": 2.92}], "agreement": {"margin": 0.03, "all methods": {"on_each_member's_sign": {"agree": 4, "disagree": 0}, "on_each_pair's_order": {"agree": 6, "disagree": 0}}, "r²SCAN against PBEsol": {"on_each_member's_sign": {"agree": 4, "disagree": 0}, "on_each_pair's_order": {"agree": 6, "disagree": 0}, "mean_difference": 0.315, "mean_absolute_difference_as_percent_of_the_mean_size": 18.6, "mean_absolute_difference_in_changes_between_members_as_percent_of_their_mean_size": 40.4}, "RPBE against PBEsol": {"on_each_member's_sign": {"agree": 4, "disagree": 0}, "on_each_pair's_order": {"agree": 6, "disagree": 0}, "mean_difference": 0.2, "mean_absolute_difference_as_percent_of_the_mean_size": 11.8, "mean_absolute_difference_in_changes_between_members_as_percent_of_their_mean_size": 11.0}}}]}